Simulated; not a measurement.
{"formula": "Hf2AlSi3", "space_group": "Amm2", "property": "Bader charges", "method": {"name": "r²SCAN, with Bader's analysis of the density", "program": "our DFT code", "known_error": "In our tests on over 100 crystals, our DFT code's and VASP's mean charges of an element differed by 0.01 e in the median, and by about 0.3 e at most, in perchlorates, where our DFT code's match a calculation with all the electrons."}, "notes": ["Sites are numbered by element in the order of the structure's list, and are given only where an element's atoms differ by 0.05 e or more.", "A Bader charge is not an oxidation state: in a salt it's usually smaller, and in an alloy it also counts how the atoms share the space.", "Our own script averages the atoms' charges, and gives any maximum of the density on a bond between two like atoms of a non-metal or metalloid to those atoms.", "Electrons between the atoms, as in an electride, count as an atom's unless the density has a maximum there.", "The values leave out spin–orbit coupling."], "structure": {"cell": {"a": 3.683, "b": 3.734, "c": 14.396}, "sites": [["Hf", "2a", 0, 0, 0], ["Hf", "2b", 0.5, 0, 0.1983], ["Al", "2a", 0, 0, 0.3489], ["Si", "2a", 0, 0, 0.6563], ["Si", "2b", 0.5, 0, 0.5426], ["Si", "2b", 0.5, 0, 0.8503]], "relaxed_in": "r²SCAN", "starting_structure": "a guess, made by putting other elements into another crystal's structure, and relaxing or resizing it with learned potentials"}, "values": {"mean_charges_e": {"Hf": 1.32, "Al": 0.93, "Si": -1.19}, "charges_of_unlike_sites_e": {"Si1": -0.97, "Si2": -0.94, "Si3": -1.67}, "mean_basin_volumes_Å3": {"Hf": 14.1, "Al": 11.2, "Si": 19.9}}, "ground_state": {"method": "r²SCAN", "program": "our DFT code", "energy_above_hull_meV_per_atom": 13, "magnetic_order": "none"}, "run_times": {"this_property": ["Our DFT code, r²SCAN single point with Bader charges (6 atoms, 896 k-points): 35 s on 4 vCPUs (AMD EPYC)."]}}